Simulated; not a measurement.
{"material": "P6₃/mmc Ho(10-10) on Pnma La₂TiO₅(010)", "family": "metals on semiconductors and insulators", "design": {"substrate": "La2TiO5", "film": "Ho", "fit": 1}, "method": "One abrupt interface between two stoichiometric slabs in vacuum, at 0 K, with the film strained to the substrate. Indices are on the axes of each space group's standard setting. Each crystal was relaxed beforehand in r²SCAN+rVV10 in VASP. The learned potential PET-MAD ranked its faces and endings, and with D3 chose the arrangement, and but for magnetic metals and some other magnets set the film's thinning and inner displacements and each slab's far face, which DFT holds as they are. r²SCAN+rVV10 in our DFT code (PAW, 480 eV, dipole correction) relaxed up to 6 Å on each side of the interface, and the same atoms of each slab alone, for up to three pairs of endings. The values are those of the pair with the highest work of separation less the cost of its two cuts, which is the potential's less what the bare slabs gain in DFT. Band edges are those of the unstrained bulk crystals in HSE06, plus any spin–orbit shift from r²SCAN in VASP, lined up by the atoms' potentials in each slab's middle, and followed to the interface along any field there.", "check_against_measurements": {"summary": "The barriers were compared with published measurements on 249 pairs, whatever face was measured and with a pair's two barriers related by its measured gap, and were 0.45 eV off for electrons and 0.53 for holes (root mean square), with the largest misses on wide gaps. Their differences between two substrates under one metal beat predicting none, though for electrons only narrowly without the gaps of over 5 eV, but those between two metals on one substrate didn't: they were 0.44 eV off against 0.38, though 70% of those measured at 0.2 eV or more had the right sign. The works were compared with those of 62 pairs, mostly from liquid drops on ceramics or glass and then raised by 28% (the median by which the solid metals' calculated surface energies exceed their liquids' measured surface tensions), and were 0.76 J/m² too high on average, most of all on nitrides, SiC and diamond, and their differences were worse than predicting none (1.04 against 0.54 J/m²). The dipole is unchecked. Where two metals' barriers were calculated to differ by 0.65 eV or more, the measured difference was typically a third of that, so a ranking of metals is the calculation's, and may not hold in real contacts. The 25 electron barriers that were calculated at 0.6 eV or less, with 1.5 eV or more for holes, were 0.5 eV too low on average. About a fifth of the library was added after this comparison: most of its magnets, ordered alloys and semimetals, every crystal of over 24 atoms, and those with Pr, Nd or a noble gas. Eleven electron barriers with those metals, seven of them Cr's, were then 0.77 eV off, or 0.43 without Cr on BN, which was 2.2 eV too low. Three more were stopped unfinished.", "properties": {"electron barrier": {"bar": "missed, with an error in a change of substrate of 0.63 eV, against a bar of 0.40 and 1.31 for predicting no change", "least_change_taken_as_resolved": "0.65 eV"}, "hole barrier": {"bar": "missed, with an error in a change of substrate of 0.80 eV, against a bar of 0.40 and 1.71 for predicting no change", "least_change_taken_as_resolved": "0.8 eV"}}, "failed": {"a barrier's change between two metals on one substrate": "an error of 0.44 eV, against a bar of 0.40 and 0.38 for predicting no change", "work of separation": "an error in a change of 1.04 J/m², against a bar of 0.45 and 0.54 for predicting no change"}}, "known_limit": "Against measurements of liquid metals on crystals with a gap, this method's works of separation did worse than predicting no change. They are those of ideal, clean faces, and can be many times the measured ones, above all on diamond, SiC and nitrides. Where our DFT code holds a lanthanide's 4f shell in the core, it uses pslibrary's PAW files with an added f projector. That projector was set by agreement with VASP, so a repeat in VASP isn't wholly independent.", "warnings": ["The 4f electrons of Ho are held in the core, as for a trivalent atom, by pslibrary's PAW files with an added f projector that was set by agreement with VASP.", "Only those faces of La₂TiO₅ that have small cells were tried, so it may have one of lower energy.", "Nothing tests how far the two crystals would react in time, or whether this interface could be grown. Other faces, endings or oxygen contents can give very different values."], "caution": "Some of these results are doubtful; see the notes after them.", "substrate": {"formula": "La2TiO5", "space_group": "Pnma", "lattice_lengths_A": [10.996, 3.919, 11.378], "face": "(010)", "cells_in_the_ending": 1, "outer_planes_before_relaxing": "La₄Ti₂O₁₀, La₄Ti₂O₁₀ at 2.0 Å", "on_the_relaxed_bare_face": "each element's outermost atom lies at a depth of 0.0 Å for O, 0.2 Å for La and 0.5 Å for Ti", "hse06_gap_eV": 5.09, "r2scan_rvv10_gap_without_spin_orbit_coupling_eV": 3.82, "spin_orbit_coupling_included": true, "bare_ionisation_energy_eV": 6.0, "bare_electron_affinity_eV": 0.9}, "film": {"formula": "Ho", "space_group": "P6_3/mmc", "lattice_lengths_A": [3.595, 3.595, 5.544], "face": "(10-10)", "cells_in_the_ending": 1, "outer_planes_before_relaxing": "Ho, Ho at 1.0 Å", "note": "The lattice lengths are the unstrained crystal's, and the bare levels the strained film's.", "bare_work_function_eV": 3.47}, "fit": "6 cells of Ho(10-10) on 1 of La₂TiO₅(010), with [1-210] along [100], in 125.1 Å² and 208 atoms; the film is strained by +2.6% and +2.0% in the plane and −1.6% along its normal", "values": {"electron_barrier_eV": 0.59, "hole_barrier_eV": 4.51, "work_of_separation_J_per_m2": 1.49, "shortest_distance_across_A": 2.16, "interface_dipole_eV": 1.98}, "standard_errors": {"electron_barrier_eV": 0.2, "hole_barrier_eV": 0.2, "interface_dipole_eV": 0.2}, "definitions": {"electron_barrier_eV": "The substrate's conduction edge less the Fermi level.", "hole_barrier_eV": "The Fermi level less the substrate's valence edge.", "work_of_separation_J_per_m2": "The energy to part the interface into two relaxed slabs, with the film still strained.", "shortest_distance_across_A": "The shortest distance between an atom of the substrate and one of the film.", "interface_dipole_eV": "How far joining raises the film's levels against the substrate's, from where a common vacuum level puts them.", "standard_errors": "Rough allowances for tied endings, a field in a slab, charge in r²SCAN's bands or a semimetal's gap on the k-mesh. They aren't statistical, and leave out the method's own error."}, "search": ["the learned potential PET-MAD, with D3's dispersion, relaxed 32 placings, and has a work of separation of 1.44 J/m² for this one", "La₂TiO₅ ends, before relaxing and in one cell of its face, in La₄Ti₂O₁₀, La₄Ti₂O₁₀ at 2.0 Å", "Ho ends, before relaxing and in one cell of its face, in Ho, Ho at 1.0 Å", "the potential has no spin, and was given Y in place of Ho"], "other_endings": [], "bonding": "shortest distance across 2.16 Å (Ho–O, the film's atom first); contacts within 1.17 times their covalent radii and 0.7 Å of both atoms' shortest: Ho–O 10.4 per nm² at 2.16–2.53 Å, Ho–La 1.6 per nm² at 3.58–3.76 Å", "structure": {"cell_A": [[10.996, 0.0, 0.0], [0.0, 11.378, 0.0], [0.0, 0.0, 44.8]], "symbols": "La La La La Ti Ti O O O O O O O O O O La La La La Ti Ti O O O O O O O O O O La La La La Ti Ti O O O O O O O O O O La La La La Ti Ti O O O O O O O O O O La La La La Ti Ti O O O O O O O O O O La La La La Ti Ti O O O O O O O O O O La La La La Ti Ti O O O O O O O O O O La La La La Ti Ti O O O O O O O O O O La La La La Ti Ti O O O O O O O O O O La La La La Ti Ti O O O O O O O O O O Ho Ho Ho Ho Ho Ho Ho Ho Ho Ho Ho Ho Ho Ho Ho Ho Ho Ho Ho Ho Ho Ho Ho Ho Ho Ho Ho Ho Ho Ho Ho Ho Ho Ho Ho Ho Ho Ho Ho Ho Ho Ho Ho Ho Ho Ho Ho Ho", "substrate_atoms": 160, "positions_from_the_learned_potential_A": [[6.65, 3.24, 7.45], [1.16, 2.48, 7.44], [7.1, 10.79, 7.45], [1.6, 6.31, 7.45], [7.47, 6.99, 7.74], [1.98, 10.04, 7.73], [5.72, 7.06, 7.74], [0.24, 9.84, 7.67], [8.01, 5.3, 7.31], [2.47, 0.38, 7.3], [8.39, 1.47, 7.48], [2.89, 4.24, 7.48], [8.22, 8.61, 7.29], [2.8, 8.45, 7.29], [0.14, 4.49, 7.55], [5.64, 1.22, 7.55], [4.37, 8.16, 9.26], [9.86, 8.89, 9.25], [4.1, 0.74, 9.27], [9.61, 4.94, 9.27], [3.4, 4.21, 9.28], [8.9, 1.49, 9.28], [5.12, 3.68, 9.29], [10.62, 2.02, 9.29], [2.97, 6.08, 9.32], [8.48, 11.0, 9.32], [2.67, 10.05, 9.46], [8.19, 7.0, 9.46], [2.42, 2.57, 9.35], [7.92, 3.13, 9.35], [0.19, 6.86, 9.24], [5.69, 10.2, 9.22], [6.56, 3.25, 11.32], [1.07, 2.44, 11.32], [7.01, 10.69, 11.31], [1.51, 6.38, 11.31], [7.61, 7.12, 11.39], [2.11, 9.94, 11.38], [5.9, 7.6, 11.29], [0.4, 9.47, 11.29], [7.98, 5.28, 11.36], [2.49, 0.4, 11.35], [8.38, 1.41, 11.31], [2.89, 4.28, 11.31], [8.56, 8.77, 11.31], [3.06, 8.3, 11.31], [10.91, 4.54, 11.3], [5.4, 1.15, 11.3], [4.45, 8.13, 13.27], [9.94, 8.94, 13.27], [4.0, 0.7, 13.27], [9.5, 4.99, 13.27], [3.37, 4.23, 13.27], [8.87, 1.46, 13.27], [5.09, 3.76, 13.27], [10.59, 1.93, 13.27], [3.0, 6.08, 13.27], [8.5, 10.99, 13.27], [2.61, 9.96, 13.27], [8.11, 7.11, 13.27], [2.41, 2.6, 13.27], [7.91, 3.09, 13.27], [0.09, 6.85, 13.27], [5.59, 10.21, 13.27], [6.55, 3.25, 15.23], [1.05, 2.44, 15.23], [6.99, 10.68, 15.23], [1.49, 6.38, 15.23], [7.63, 7.14, 15.23], [2.13, 9.92, 15.23], [5.91, 7.62, 15.23], [0.41, 9.44, 15.23], [7.99, 5.3, 15.23], [2.49, 0.39, 15.23], [8.38, 1.42, 15.23], [2.88, 4.27, 15.23], [8.59, 8.77, 15.23], [3.09, 8.29, 15.23], [10.9, 4.53, 15.23], [5.41, 1.16, 15.23], [4.45, 8.13, 17.19], [9.94, 8.94, 17.19], [4.0, 0.7, 17.19], [9.5, 4.99, 17.19], [3.37, 4.23, 17.19], [8.87, 1.46, 17.19], [5.09, 3.76, 17.19], [10.59, 1.93, 17.19], [3.0, 6.08, 17.19], [8.5, 10.99, 17.19], [2.61, 9.96, 17.19], [8.11, 7.11, 17.19], [2.41, 2.6, 17.19], [7.91, 3.09, 17.19], [0.09, 6.85, 17.19], [5.59, 10.21, 17.19], [6.55, 3.25, 19.15], [1.05, 2.44, 19.15], [6.99, 10.68, 19.15], [1.49, 6.38, 19.15], [7.63, 7.14, 19.15], [2.13, 9.92, 19.15], [5.91, 7.62, 19.15], [0.41, 9.44, 19.15], [7.99, 5.3, 19.15], [2.49, 0.39, 19.15], [8.38, 1.42, 19.15], [2.88, 4.27, 19.15], [8.59, 8.77, 19.15], [3.09, 8.29, 19.15], [10.9, 4.53, 19.15], [5.41, 1.16, 19.15], [4.42, 8.14, 21.09], [9.99, 8.92, 21.11], [3.98, 0.69, 21.03], [9.51, 4.98, 21.04], [3.36, 4.23, 21.07], [8.87, 1.46, 21.04], [5.06, 3.74, 21.19], [10.56, 1.98, 21.13], [3.0, 6.07, 21.16], [8.56, 10.99, 21.12], [2.61, 9.95, 21.16], [8.17, 7.1, 21.12], [2.38, 2.6, 21.15], [7.89, 3.04, 21.17], [0.15, 6.85, 21.19], [5.61, 10.21, 21.11], [6.61, 3.19, 23.18], [1.05, 2.45, 23.09], [7.03, 10.66, 22.96], [1.53, 6.39, 23.13], [7.6, 7.15, 23.0], [2.16, 9.93, 23.12], [5.94, 7.78, 23.03], [0.48, 9.34, 23.24], [7.87, 5.24, 22.98], [2.46, 0.44, 23.06], [8.36, 1.36, 23.19], [2.78, 4.27, 23.12], [8.58, 8.79, 23.1], [3.09, 8.26, 23.14], [10.88, 4.51, 23.01], [5.43, 1.18, 22.92], [4.56, 8.32, 24.95], [9.88, 8.69, 25.05], [4.1, 0.87, 24.74], [9.42, 4.95, 24.74], [3.46, 4.15, 24.95], [8.98, 1.47, 25.03], [5.01, 3.21, 25.29], [10.42, 1.98, 26.3], [3.52, 6.02, 25.18], [9.01, 10.97, 25.52], [2.94, 10.1, 25.04], [8.04, 6.97, 24.96], [2.3, 2.59, 25.16], [8.13, 3.12, 25.35], [0.06, 6.66, 25.2], [5.83, 10.41, 24.99], [10.63, 2.93, 37.51], [8.8, 5.77, 36.47], [1.47, 2.93, 34.48], [10.64, 5.78, 33.44], [10.61, 2.91, 31.15], [8.79, 5.71, 30.25], [1.43, 2.77, 27.18], [10.9, 6.09, 27.36], [10.63, 8.62, 37.51], [8.8, 0.09, 36.47], [1.47, 8.62, 34.48], [10.64, 0.09, 33.44], [10.62, 8.63, 31.47], [8.72, 0.17, 30.25], [1.37, 8.56, 28.68], [10.46, 11.34, 27.35], [3.3, 2.93, 37.51], [1.46, 5.77, 36.47], [5.14, 2.93, 34.48], [3.31, 5.78, 33.44], [3.33, 2.93, 31.15], [1.47, 5.72, 30.37], [5.24, 3.0, 27.62], [3.34, 6.01, 27.4], [3.3, 8.62, 37.51], [1.46, 0.09, 36.47], [5.14, 8.62, 34.48], [3.31, 0.09, 33.44], [3.31, 8.65, 31.39], [1.43, 0.16, 30.24], [5.16, 8.55, 28.63], [3.01, 10.7, 27.24], [6.96, 2.93, 37.51], [5.13, 5.77, 36.47], [8.8, 2.93, 34.48], [6.97, 5.78, 33.44], [6.97, 2.93, 31.21], [5.25, 5.68, 30.24], [8.83, 3.01, 27.82], [7.21, 6.45, 27.01], [6.96, 8.62, 37.51], [5.13, 0.09, 36.47], [8.8, 8.62, 34.48], [6.97, 0.09, 33.44], [6.95, 8.61, 31.45], [5.16, 0.16, 30.1], [8.82, 8.63, 28.73], [7.0, 10.9, 26.77]], "relaxed_positions_A": [[6.65, 3.24, 7.45], [1.16, 2.48, 7.44], [7.1, 10.79, 7.45], [1.6, 6.31, 7.45], [7.47, 6.99, 7.74], [1.98, 10.04, 7.73], [5.72, 7.06, 7.74], [0.24, 9.84, 7.67], [8.01, 5.3, 7.31], [2.47, 0.38, 7.3], [8.39, 1.47, 7.48], [2.89, 4.24, 7.48], [8.22, 8.61, 7.29], [2.8, 8.45, 7.29], [0.14, 4.49, 7.55], [5.64, 1.22, 7.55], [4.37, 8.16, 9.26], [9.86, 8.89, 9.25], [4.1, 0.74, 9.27], [9.61, 4.94, 9.27], [3.4, 4.21, 9.28], [8.9, 1.49, 9.28], [5.12, 3.68, 9.29], [10.62, 2.02, 9.29], [2.97, 6.08, 9.32], [8.48, 11.0, 9.32], [2.67, 10.05, 9.46], [8.19, 7.0, 9.46], [2.42, 2.57, 9.35], [7.92, 3.13, 9.35], [0.19, 6.86, 9.24], [5.69, 10.2, 9.22], [6.56, 3.25, 11.32], [1.07, 2.44, 11.32], [7.01, 10.69, 11.31], [1.51, 6.38, 11.31], [7.61, 7.12, 11.39], [2.11, 9.94, 11.38], [5.9, 7.6, 11.29], [0.4, 9.47, 11.29], [7.98, 5.28, 11.36], [2.49, 0.4, 11.35], [8.38, 1.41, 11.31], [2.89, 4.28, 11.31], [8.56, 8.77, 11.31], [3.06, 8.3, 11.31], [10.91, 4.54, 11.3], [5.4, 1.15, 11.3], [4.45, 8.13, 13.27], [9.94, 8.94, 13.27], [4.0, 0.7, 13.27], [9.5, 4.99, 13.27], [3.37, 4.23, 13.27], [8.87, 1.46, 13.27], [5.09, 3.76, 13.27], [10.59, 1.93, 13.27], [3.0, 6.08, 13.27], [8.5, 10.99, 13.27], [2.61, 9.96, 13.27], [8.11, 7.11, 13.27], [2.41, 2.6, 13.27], [7.91, 3.09, 13.27], [0.09, 6.85, 13.27], [5.59, 10.21, 13.27], [6.55, 3.25, 15.23], [1.05, 2.44, 15.23], [6.99, 10.68, 15.23], [1.49, 6.38, 15.23], [7.63, 7.14, 15.23], [2.13, 9.92, 15.23], [5.91, 7.62, 15.23], [0.41, 9.44, 15.23], [7.99, 5.3, 15.23], [2.49, 0.39, 15.23], [8.38, 1.42, 15.23], [2.88, 4.27, 15.23], [8.59, 8.77, 15.23], [3.09, 8.29, 15.23], [10.9, 4.53, 15.23], [5.41, 1.16, 15.23], [4.45, 8.13, 17.19], [9.94, 8.94, 17.19], [4.0, 0.7, 17.19], [9.5, 4.99, 17.19], [3.37, 4.23, 17.19], [8.87, 1.46, 17.19], [5.09, 3.76, 17.19], [10.59, 1.93, 17.19], [3.0, 6.08, 17.19], [8.5, 10.99, 17.19], [2.61, 9.96, 17.19], [8.11, 7.11, 17.19], [2.41, 2.6, 17.19], [7.91, 3.09, 17.19], [0.09, 6.85, 17.19], [5.59, 10.21, 17.19], [6.55, 3.25, 19.15], [1.05, 2.44, 19.15], [6.99, 10.68, 19.15], [1.49, 6.38, 19.15], [7.63, 7.14, 19.15], [2.13, 9.92, 19.15], [5.91, 7.62, 19.15], [0.41, 9.44, 19.15], [7.99, 5.3, 19.15], [2.49, 0.39, 19.15], [8.38, 1.42, 19.15], [2.88, 4.27, 19.15], [8.59, 8.77, 19.15], [3.09, 8.29, 19.15], [10.9, 4.53, 19.15], [5.41, 1.16, 19.15], [4.41, 8.13, 21.11], [9.99, 8.9, 21.13], [3.98, 0.72, 21.06], [9.51, 4.97, 21.06], [3.36, 4.23, 21.12], [8.87, 1.45, 21.1], [5.07, 3.72, 21.19], [10.56, 1.98, 21.11], [3.02, 6.08, 21.14], [8.55, 10.98, 21.1], [2.6, 9.96, 21.12], [8.15, 7.1, 21.09], [2.38, 2.6, 21.12], [7.87, 3.03, 21.17], [0.13, 6.84, 21.16], [5.59, 10.23, 21.08], [6.6, 3.17, 23.23], [1.06, 2.43, 23.09], [6.99, 10.62, 22.96], [1.56, 6.38, 23.18], [7.59, 7.13, 23.02], [2.15, 9.93, 23.12], [5.93, 7.82, 23.03], [0.46, 9.34, 23.19], [7.89, 5.23, 22.97], [2.48, 0.44, 23.04], [8.31, 1.33, 23.15], [2.8, 4.25, 23.07], [8.59, 8.75, 23.09], [3.09, 8.28, 23.11], [10.9, 4.52, 22.99], [5.4, 1.16, 22.96], [4.54, 8.32, 24.98], [9.89, 8.74, 25.04], [4.12, 0.84, 24.83], [9.47, 4.96, 24.74], [3.4, 4.13, 24.97], [9.01, 1.45, 24.96], [4.99, 3.21, 25.32], [10.32, 1.93, 26.42], [3.45, 6.04, 25.13], [9.05, 10.99, 25.5], [2.87, 10.09, 24.97], [7.95, 6.94, 24.95], [2.28, 2.55, 25.2], [8.17, 3.11, 25.29], [0.07, 6.72, 25.12], [5.86, 10.42, 24.98], [10.57, 2.96, 37.27], [8.74, 5.81, 36.22], [1.41, 2.97, 34.23], [10.58, 5.81, 33.2], [10.55, 2.93, 30.99], [8.76, 5.74, 30.07], [1.39, 2.77, 27.2], [10.92, 6.14, 27.3], [10.57, 8.65, 37.27], [8.74, 0.12, 36.22], [1.41, 8.65, 34.23], [10.58, 0.12, 33.2], [10.54, 8.67, 31.33], [8.63, 0.23, 30.17], [1.3, 8.53, 28.68], [10.4, 11.32, 27.4], [3.24, 2.96, 37.27], [1.41, 5.81, 36.22], [5.08, 2.97, 34.23], [3.25, 5.81, 33.2], [3.3, 2.96, 30.92], [1.44, 5.69, 30.26], [5.24, 3.13, 27.59], [3.22, 6.0, 27.33], [3.24, 8.65, 37.27], [1.41, 0.12, 36.22], [5.08, 8.65, 34.23], [3.25, 0.12, 33.2], [3.27, 8.67, 31.22], [1.38, 0.19, 30.15], [5.07, 8.57, 28.52], [2.78, 10.56, 27.16], [6.9, 2.96, 37.27], [5.07, 5.81, 36.22], [8.74, 2.97, 34.23], [6.91, 5.81, 33.2], [6.9, 2.97, 31.01], [5.2, 5.73, 30.13], [8.83, 3.02, 27.73], [7.17, 6.5, 26.96], [6.9, 8.65, 37.27], [5.07, 0.12, 36.22], [8.74, 8.65, 34.23], [6.91, 0.12, 33.2], [6.88, 8.65, 31.23], [5.04, 0.23, 29.85], [8.8, 8.68, 28.64], [7.0, 10.86, 26.77]], "largest_force_eV_per_A": 0.064}, "notes_on_the_results": {"warnings": ["The Fermi level has reached r²SCAN's own conduction band, whose carriers hold it back, so the barriers are less sure. The edges are read just behind the relaxed atoms.", "The joined cell has rearranged, moving an atom of O in La₂TiO₅ by 1.4 Å, and another search could end elsewhere."]}, "run_times": ["structure search with the learned potential PET-MAD and D3 (208 atoms): 551 s on 16 vCPUs (AMD EPYC).", "r²SCAN+rVV10 potentials and edges of a bulk crystal in our DFT code (32 atoms): 9 s on 16 vCPUs (AMD EPYC).", "HSE06 band edges of a bulk crystal in our DFT code (32 atoms): 17 s on 60 vCPUs (AMD EPYC).", "r²SCAN+rVV10 relaxation of a slab in our DFT code, 3 runs (48 to 208 atoms): 44 to 2,292 s each on 16 vCPUs (AMD EPYC).", "r²SCAN+rVV10 single point of a slab in our DFT code (208 atoms): 549 s on 60 vCPUs (Intel Xeon).", "r²SCAN+rVV10 single point of a slab in our DFT code, 2 runs (48 to 160 atoms): 51 to 454 s each on 16 vCPUs (AMD EPYC, Intel Xeon)."]}